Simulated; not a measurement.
{"material": "P2₁/c Ag₂SiS₃(10-1) on P-3m1 La₂O₃(0001)", "family": "junctions of semiconductors and insulators", "design": {"substrate": "La2O3", "film": "Ag2SiS3", "fit": 1}, "method": "One abrupt interface between two stoichiometric slabs in vacuum, at 0 K, with the film strained to the substrate. Indices are on the axes of each space group's standard setting. Each crystal was relaxed beforehand in r²SCAN+rVV10 in VASP. The learned potential PET-MAD ranked its faces and endings, and with D3 chose the arrangement, and but for magnetic metals and some other magnets set the film's thinning and inner displacements and each slab's far face, which DFT holds as they are. r²SCAN+rVV10 in our DFT code (PAW, 480 eV, dipole correction) relaxed up to 6 Å on each side of the interface, and the same atoms of each slab alone, for up to three pairs of endings. The values are those of the pair with the highest work of separation less the cost of its two cuts, which is the potential's less what the bare slabs gain in DFT. Band edges are those of the unstrained bulk crystals in HSE06, plus any spin–orbit shift from r²SCAN in VASP, lined up by the atoms' potentials in each slab's middle, and followed to the interface along any field there.", "check_against_measurements": {"summary": "The valence offsets were compared with published measurements on 103 pairs, whatever face was measured, and the conduction offsets on 40, many of them derived from measured gaps. They were 0.91 and 0.93 eV off (root mean square). Half of the valence offsets were within 0.38 eV, but 19 missed by over 1 eV, and the worst by 3.9 eV. Sorted afterwards, those with a face that is said to be made neutral by a partly filled plane, or with a warning of a field, did no better than predicting no change, and those with a gap of over 6 eV were about 1.2 eV off. The work and the dipole are unchecked. About a fifth of the library was added after this comparison: most of its magnets, ordered alloys and semimetals, every crystal of over 24 atoms, and those with Pr, Nd or a noble gas.", "properties": {"valence offset": {"bar": "missed, with a mean error in a change of 0.92 eV, against a bar of 0.35 and 1.76 for predicting no change", "least_change_taken_as_resolved": "0.95 eV"}, "conduction offset": {"bar": "missed, with a mean error in a change of 0.70 eV, against a bar of 0.35 and 1.42 for predicting no change", "least_change_taken_as_resolved": "0.95 eV"}}}, "warnings": ["Nothing tests how far the two crystals would react in time, or whether this interface could be grown. Other faces, endings or oxygen contents can give very different values."], "caution": "Some of these results are doubtful; see the notes after them.", "substrate": {"formula": "La2O3", "space_group": "P-3m1", "lattice_lengths_A": [3.924, 3.924, 6.077], "face": "(0001)", "cells_in_the_ending": 1, "outer_planes_before_relaxing": "O, La at 0.7 Å, O at 2.1 Å", "on_the_relaxed_bare_face": "each element's outermost atom lies at a depth of 0.0 Å for O and 0.6 Å for La", "hse06_gap_eV": 5.27, "r2scan_rvv10_gap_without_spin_orbit_coupling_eV": 4.18, "spin_orbit_coupling_included": true, "bare_ionisation_energy_eV": 6.37, "bare_electron_affinity_eV": 1.09}, "film": {"formula": "Ag2SiS3", "space_group": "P2_1/c", "lattice_lengths_A": [6.587, 6.612, 13.043], "face": "(10-1)", "cells_in_the_ending": 1, "outer_planes_before_relaxing": "Ag, S₂ at 0.7 Å, SiS at 1.4 Å, Ag₂ at 2.5 Å (the cut goes through a plane of S₃, and leaves it partly filled, with S₂)", "on_the_relaxed_bare_face": "each element's outermost atom lies at a depth of 0.0 Å for S, 0.1 Å for Ag and 0.8 Å for Si", "note": "The lattice lengths are the unstrained crystal's, and the bare levels the strained film's.", "hse06_gap_eV": 2.51, "r2scan_rvv10_gap_without_spin_orbit_coupling_eV": 1.82, "spin_orbit_coupling_included": true, "bare_ionisation_energy_eV": 6.61, "bare_electron_affinity_eV": 4.11}, "fit": "1 cell of Ag₂SiS₃(10-1) on 6 of La₂O₃(0001), with [010] along [1-100], in 80.0 Å² and 162 atoms; the film is strained by +2.8% and +2.0% in the plane and −2.5% along its normal", "values": {"valence_offset_eV": 0.89, "conduction_offset_eV": -1.88, "work_of_separation_J_per_m2": 0.69, "shortest_distance_across_A": 1.65, "interface_dipole_eV": 1.14, "alignment": "straddling (type I), with the lower conduction edge in Ag₂SiS₃ and the higher valence edge in Ag₂SiS₃"}, "standard_errors": {}, "definitions": {"valence_offset_eV": "The film's valence edge less the substrate's.", "conduction_offset_eV": "The film's conduction edge less the substrate's.", "work_of_separation_J_per_m2": "The energy to part the interface into two relaxed slabs, with the film still strained.", "shortest_distance_across_A": "The shortest distance between an atom of the substrate and one of the film.", "interface_dipole_eV": "How far joining raises the film's levels against the substrate's, from where a common vacuum level puts them."}, "search": ["the learned potential PET-MAD, with D3's dispersion, relaxed 32 placings, and has a work of separation of 0.78 J/m² for this one", "La₂O₃ ends, before relaxing and in one cell of its face, in O, La at 0.7 Å, O at 2.1 Å", "Ag₂SiS₃ ends, before relaxing and in one cell of its face, in Ag, S₂ at 0.7 Å, SiS at 1.4 Å, Ag₂ at 2.5 Å (the cut goes through a plane of S₃, and leaves it partly filled, with S₂)"], "other_endings": [], "bonding": "shortest distance across 1.65 Å (Si–O, the film's atom first); contacts within 1.17 times their covalent radii and 0.7 Å of both atoms' shortest: Si–O 1.2 per nm² at 1.65 Å, Ag–O 1.2 per nm² at 2.29 Å, S–La 3.7 per nm² at 3.02–3.16 Å", "structure": {"cell_A": [[0.0, 6.797, 0.0], [-11.772, 0.0, 0.0], [0.0, 0.0, 51.2]], "symbols": "O La O La O O La O La O O La O La O O La O La O O La O La O O La O La O O La O La O O La O La O O La O La O O La O La O O La O La O O La O La O O La O La O O La O La O O La O La O O La O La O O La O La O O La O La O Ag S S S Si Ag Ag Ag Si S S S S S S Si Ag Ag Ag Ag Si S S S S S S Si Ag Ag Ag Ag Si S S S S S S Si Ag Ag Ag Ag Si S S S S S S Si Ag Ag Ag Ag Si S S S S S S Si Ag Ag Ag Si S S S Ag", "substrate_atoms": 90, "positions_from_the_learned_potential_A": [[-7.85, 2.26, 6.69], [-5.89, 1.13, 7.32], [-7.85, 0.01, 8.85], [-7.85, 2.26, 10.35], [-5.88, 1.13, 11.02], [-7.85, 2.27, 12.79], [-5.89, 1.13, 13.44], [-7.85, 0.0, 14.93], [-7.85, 2.27, 16.42], [-5.89, 1.13, 17.08], [-7.83, 2.31, 18.85], [-5.88, 1.14, 19.53], [-7.9, 0.39, 21.15], [-7.89, 2.2, 22.67], [-5.9, 1.21, 23.41], [-9.81, 5.66, 6.69], [-7.85, 4.53, 7.32], [-9.81, 3.4, 8.85], [-9.81, 5.66, 10.35], [-7.85, 4.53, 11.02], [-9.81, 5.66, 12.79], [-7.85, 4.53, 13.44], [-9.81, 3.4, 14.93], [-9.81, 5.66, 16.42], [-7.85, 4.53, 17.08], [-9.76, 5.6, 18.95], [-7.81, 4.49, 19.57], [-10.08, 3.06, 21.16], [-9.71, 5.67, 22.44], [-7.74, 4.51, 22.22], [-3.93, 2.26, 6.69], [-1.96, 1.13, 7.32], [-3.92, 0.01, 8.85], [-3.93, 2.26, 10.35], [-1.96, 1.13, 11.02], [-3.92, 2.27, 12.79], [-1.96, 1.13, 13.44], [-3.92, 0.0, 14.93], [-3.92, 2.27, 16.42], [-1.96, 1.13, 17.08], [-3.89, 2.21, 18.82], [-1.98, 1.19, 19.57], [-4.28, 6.56, 21.07], [-4.03, 2.4, 22.63], [-2.06, 1.17, 22.18], [-5.89, 5.66, 6.69], [-3.93, 4.53, 7.32], [-5.88, 3.4, 8.85], [-5.89, 5.66, 10.35], [-3.92, 4.53, 11.02], [-5.89, 5.66, 12.79], [-3.92, 4.53, 13.44], [-5.89, 3.4, 14.93], [-5.89, 5.66, 16.42], [-3.92, 4.53, 17.08], [-5.97, 5.64, 18.86], [-3.94, 4.51, 19.51], [-5.52, 3.15, 20.99], [-5.83, 5.82, 22.63], [-4.0, 4.61, 23.34], [-0.0, 2.26, 6.69], [-9.81, 1.13, 7.32], [-11.77, 0.01, 8.85], [-0.0, 2.26, 10.35], [-9.81, 1.13, 11.02], [-0.0, 2.27, 12.79], [-9.81, 1.13, 13.44], [0.0, 0.0, 14.93], [-0.0, 2.27, 16.42], [-9.81, 1.13, 17.08], [-0.05, 2.27, 18.87], [-9.81, 1.15, 19.53], [-11.41, 6.75, 21.13], [-11.67, 1.97, 22.61], [-9.72, 0.98, 23.51], [-1.96, 5.66, 6.69], [-0.0, 4.53, 7.32], [-1.96, 3.4, 8.85], [-1.96, 5.66, 10.35], [-11.77, 4.53, 11.02], [-1.96, 5.66, 12.79], [-0.0, 4.53, 13.44], [-1.96, 3.4, 14.93], [-1.96, 5.66, 16.42], [-0.0, 4.53, 17.08], [-1.94, 5.76, 18.89], [-0.04, 4.52, 19.56], [-2.08, 3.77, 20.95], [-2.16, 5.64, 22.45], [-0.05, 4.41, 23.14], [-7.67, 3.98, 44.41], [-8.72, 1.78, 44.46], [-5.26, 2.41, 44.51], [-6.35, 5.93, 43.92], [-6.81, 1.29, 43.75], [-4.16, 3.21, 42.46], [-9.22, 2.88, 42.16], [-2.44, 5.8, 41.43], [-6.58, 5.87, 41.77], [-6.85, 1.2, 41.53], [-2.53, 1.55, 41.41], [-10.87, 1.22, 41.21], [-8.31, 4.9, 41.02], [-4.84, 5.11, 40.83], [-0.54, 4.41, 40.64], [-0.75, 2.22, 40.5], [-5.63, 2.86, 40.06], [-9.75, 6.54, 39.49], [-3.43, 0.4, 39.23], [-7.88, 4.07, 38.65], [-0.73, 4.39, 38.44], [-0.98, 2.23, 38.3], [-8.39, 1.65, 38.14], [-4.86, 1.96, 37.92], [-2.46, 5.37, 37.78], [-10.7, 5.02, 37.57], [-6.31, 5.63, 37.41], [-6.6, 0.99, 37.26], [-11.22, 0.64, 37.06], [-3.65, 3.56, 36.3], [-9.4, 3.14, 36.2], [-1.83, 6.07, 35.44], [-6.46, 5.71, 35.24], [-6.74, 1.07, 35.09], [-2.35, 1.68, 34.93], [-10.59, 1.33, 34.72], [-8.2, 4.74, 34.58], [-4.67, 5.05, 34.36], [-0.29, 4.48, 34.19], [-0.55, 2.31, 34.05], [-5.16, 2.62, 33.86], [-9.39, 6.53, 33.08], [-3.38, 0.17, 33.01], [-7.6, 4.07, 32.23], [-0.45, 4.39, 32.03], [-0.7, 2.23, 31.89], [-8.11, 1.65, 31.72], [-4.57, 1.96, 31.5], [-2.18, 5.37, 31.36], [-10.42, 5.02, 31.16], [-6.03, 5.63, 30.99], [-6.32, 0.99, 30.84], [-10.94, 0.64, 30.64], [-3.49, 3.72, 29.95], [-9.21, 2.98, 29.71], [-2.06, 0.56, 30.04], [-6.25, 5.6, 28.81], [-6.65, 0.95, 28.67], [-2.54, 1.69, 28.0], [-10.69, 1.47, 28.04], [-7.79, 4.41, 28.1], [-4.49, 5.01, 27.83], [-0.56, 4.47, 28.46], [-0.68, 2.63, 27.53], [-5.05, 2.61, 27.85], [-10.09, 5.42, 27.85], [-2.17, 6.04, 27.36], [-11.72, 4.62, 24.76], [-1.02, 2.87, 25.39], [-0.98, 6.42, 25.1], [-9.67, 4.61, 25.23], [-10.13, 0.62, 25.74]], "relaxed_positions_A": [[-7.85, 2.26, 6.69], [-5.89, 1.13, 7.32], [-7.85, 0.01, 8.85], [-7.85, 2.26, 10.35], [-5.88, 1.13, 11.02], [-7.85, 2.27, 12.79], [-5.89, 1.13, 13.44], [-7.85, 0.0, 14.93], [-7.85, 2.27, 16.42], [-5.89, 1.13, 17.08], [-7.85, 2.31, 18.86], [-5.88, 1.14, 19.53], [-7.9, 0.28, 21.13], [-7.87, 2.2, 22.64], [-5.89, 1.2, 23.33], [-9.81, 5.66, 6.69], [-7.85, 4.53, 7.32], [-9.81, 3.4, 8.85], [-9.81, 5.66, 10.35], [-7.85, 4.53, 11.02], [-9.81, 5.66, 12.79], [-7.85, 4.53, 13.44], [-9.81, 3.4, 14.93], [-9.81, 5.66, 16.42], [-7.85, 4.53, 17.08], [-9.76, 5.6, 18.94], [-7.81, 4.49, 19.58], [-10.01, 3.15, 21.14], [-9.71, 5.66, 22.44], [-7.74, 4.51, 22.45], [-3.93, 2.26, 6.69], [-1.96, 1.13, 7.32], [-3.92, 0.01, 8.85], [-3.93, 2.26, 10.35], [-1.96, 1.13, 11.02], [-3.92, 2.27, 12.79], [-1.96, 1.13, 13.44], [-3.92, 0.0, 14.93], [-3.92, 2.27, 16.42], [-1.96, 1.13, 17.08], [-3.89, 2.23, 18.84], [-1.98, 1.18, 19.58], [-4.2, 6.63, 21.03], [-4.02, 2.38, 22.56], [-2.04, 1.17, 22.3], [-5.89, 5.66, 6.69], [-3.93, 4.53, 7.32], [-5.88, 3.4, 8.85], [-5.89, 5.66, 10.35], [-3.92, 4.53, 11.02], [-5.89, 5.66, 12.79], [-3.92, 4.53, 13.44], [-5.89, 3.4, 14.93], [-5.89, 5.66, 16.42], [-3.92, 4.53, 17.08], [-5.95, 5.64, 18.87], [-3.94, 4.52, 19.51], [-5.64, 3.23, 20.97], [-5.82, 5.79, 22.59], [-3.97, 4.58, 23.25], [-0.0, 2.26, 6.69], [-9.81, 1.13, 7.32], [-11.77, 0.01, 8.85], [-0.0, 2.26, 10.35], [-9.81, 1.13, 11.02], [0.0, 2.27, 12.79], [-9.81, 1.13, 13.44], [0.0, 0.0, 14.93], [0.0, 2.27, 16.42], [-9.81, 1.13, 17.08], [-0.04, 2.26, 18.88], [-9.8, 1.13, 19.52], [-11.48, 6.74, 21.12], [-11.69, 2.02, 22.57], [-9.75, 1.02, 23.46], [-1.96, 5.66, 6.69], [-0.0, 4.53, 7.32], [-1.96, 3.4, 8.85], [-1.96, 5.66, 10.35], [-11.77, 4.53, 11.02], [-1.96, 5.66, 12.79], [0.0, 4.53, 13.44], [-1.96, 3.4, 14.93], [-1.96, 5.66, 16.42], [0.0, 4.53, 17.08], [-1.94, 5.75, 18.9], [-0.02, 4.52, 19.55], [-2.03, 3.69, 20.95], [-2.11, 5.65, 22.43], [-0.05, 4.43, 23.18], [-7.66, 3.98, 44.43], [-8.7, 1.79, 44.49], [-5.24, 2.42, 44.54], [-6.33, 5.94, 43.94], [-6.79, 1.29, 43.77], [-4.15, 3.22, 42.48], [-9.21, 2.89, 42.19], [-2.42, 5.81, 41.46], [-6.56, 5.88, 41.79], [-6.83, 1.2, 41.55], [-2.51, 1.56, 41.44], [-10.85, 1.23, 41.24], [-8.29, 4.9, 41.05], [-4.82, 5.12, 40.85], [-0.52, 4.42, 40.67], [-0.73, 2.23, 40.52], [-5.62, 2.87, 40.09], [-9.73, 6.55, 39.52], [-3.42, 0.4, 39.25], [-7.86, 4.08, 38.67], [-0.72, 4.39, 38.47], [-0.97, 2.23, 38.33], [-8.37, 1.65, 38.16], [-4.84, 1.96, 37.95], [-2.45, 5.38, 37.8], [-10.68, 5.03, 37.6], [-6.3, 5.63, 37.43], [-6.58, 1.0, 37.29], [-11.21, 0.64, 37.08], [-3.63, 3.57, 36.32], [-9.38, 3.15, 36.23], [-1.81, 6.08, 35.47], [-6.44, 5.72, 35.26], [-6.72, 1.08, 35.12], [-2.33, 1.69, 34.95], [-10.57, 1.34, 34.75], [-8.18, 4.75, 34.6], [-4.65, 5.06, 34.38], [-0.28, 4.48, 34.22], [-0.53, 2.32, 34.08], [-5.14, 2.63, 33.88], [-9.37, 6.54, 33.11], [-3.36, 0.17, 33.04], [-7.58, 4.08, 32.26], [-0.43, 4.39, 32.05], [-0.68, 2.23, 31.91], [-8.09, 1.65, 31.75], [-4.56, 1.96, 31.53], [-2.16, 5.38, 31.39], [-10.4, 5.03, 31.18], [-6.01, 5.63, 31.02], [-6.3, 1.0, 30.87], [-10.92, 0.64, 30.67], [-3.39, 3.72, 29.89], [-9.23, 2.96, 29.73], [-2.06, 0.57, 30.06], [-6.28, 5.59, 28.84], [-6.63, 0.97, 28.7], [-2.53, 1.69, 28.02], [-10.68, 1.46, 28.07], [-7.87, 4.46, 28.18], [-4.53, 5.0, 27.82], [-0.53, 4.44, 28.53], [-0.66, 2.62, 27.56], [-5.0, 2.58, 27.86], [-10.13, 5.56, 27.83], [-2.17, 6.0, 27.41], [-11.73, 4.64, 24.81], [-0.98, 2.85, 25.43], [-1.04, 6.4, 25.15], [-9.71, 4.66, 25.3], [-10.22, 0.65, 25.68]], "largest_force_eV_per_A": 0.034}, "notes_on_the_results": {"warnings": ["Ag₂SiS₃'s bare levels, and so the dipole, are those of its partly filled plane, and may be far from a real surface's. So may the line-up, where the crystals hardly bond.", "The joined cell has rearranged, moving an atom of Ag in Ag₂SiS₃ by 1.8 Å, and another search could end elsewhere.", "In the joined cell, through much of the slab of Ag₂SiS₃, some distances between neighbours have changed by about 0.5 Å beyond any strain, so it may no longer have the structure that is named."]}, "run_times": ["structure search with the learned potential PET-MAD and D3 (162 atoms): 385 s on 16 vCPUs (AMD EPYC).", "r²SCAN+rVV10 potentials and edges of a bulk crystal in our DFT code, 2 runs (5 to 24 atoms): 6 to 13 s each on 16 vCPUs (AMD EPYC).", "HSE06 band edges of a bulk crystal in our DFT code (5 atoms): 7 s on 16 vCPUs (AMD EPYC).", "HSE06 band edges of a bulk crystal in our DFT code (24 atoms): 30 s on 60 vCPUs (AMD EPYC).", "r²SCAN+rVV10 relaxation of a slab in our DFT code, 3 runs (72 to 162 atoms): 110 to 1,587 s each on 16 vCPUs (Intel Xeon).", "r²SCAN+rVV10 single point of a slab in our DFT code, 3 runs (72 to 162 atoms): 49 to 476 s each on 16 vCPUs (Intel Xeon)."]}